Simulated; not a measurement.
{"material": "I4₁md NbAs(001) on Fm-3m LiF(100)", "family": "metals on semiconductors and insulators", "design": {"substrate": "LiF", "film": "NbAs", "fit": 1}, "method": "One abrupt interface between two stoichiometric slabs in vacuum, at 0 K, with the film strained to the substrate. The bulk runs that line the slabs up are on that build too, but HSE06's edges are from an earlier one, and keep the places that they have there against the middle of r²SCAN+rVV10's gap. Indices are on the axes of each space group's standard setting. Each crystal was relaxed beforehand in r²SCAN+rVV10 in VASP. The learned potential PET-MAD ranked its faces and endings, and with D3 chose the arrangement, and but for magnetic metals and some other magnets set the film's thinning and inner displacements and each slab's far face, which DFT holds as they are. On earlier builds of our DFT code (PAW, 480 eV, dipole correction), r²SCAN+rVV10 first relaxed up to 6 Å on each side of the interface, and the same atoms of each slab alone, for up to three pairs of endings. The reported pair is the one that then had the highest work of separation less the cost of its two cuts, which is the potential's. The (001) of NbAs is cut with its metal outermost. Wherever its bare slab's outer plane isn't yet wholly of As, the method starts that slab again with its outer bilayer slid and turned over, so that each Nb lies over an atom of As in the next bilayer, and each As over one of Nb. The film is then joined to the substrate again. PET-MAD, with D3, tries 48 placings of the two relaxed slabs as rigid bodies, and r²SCAN+rVV10 relaxes the best. That cell ends 1.46 J/m² below the first, so it's reported, and its positions from the learned potential are that placing's. In the reported joined cell, NbAs's outer plane is wholly of As. The other bare slab is the search's own, and may not be its lowest. Band edges are those of the unstrained bulk crystals in HSE06, plus any spin–orbit shift, lined up by the atoms' potentials in each slab's middle, and followed to the interface along any field there.", "check_against_measurements": {"summary": "The barriers were compared with published measurements on 249 pairs, whatever face was measured and with a pair's two barriers related by its measured gap, and were 0.45 eV off for electrons and 0.53 for holes (root mean square), with the largest misses on wide gaps. Their differences between two substrates under one metal beat predicting none, though for electrons only narrowly without the gaps of over 5 eV, but those between two metals on one substrate didn't: they were 0.44 eV off against 0.38, though 70% of those measured at 0.2 eV or more had the right sign. The works were compared with those of 62 pairs, mostly from liquid drops on ceramics or glass and then raised by 28% (the median by which the solid metals' calculated surface energies exceed their liquids' measured surface tensions), and were 0.76 J/m² too high on average, most of all on nitrides, SiC and diamond, and their differences were worse than predicting none (1.04 against 0.54 J/m²). The dipole is unchecked. Where two metals' barriers were calculated to differ by 0.65 eV or more, the measured difference was typically a third of that, so a ranking of metals is the calculation's, and may not hold in real contacts. The 25 electron barriers that were calculated at 0.6 eV or less, with 1.5 eV or more for holes, were 0.5 eV too low on average. About a fifth of the library was added after this comparison: most of its magnets, ordered alloys and semimetals, every crystal of over 24 atoms, and those with Pr, Nd or a noble gas. Eleven electron barriers with those metals, seven of them Cr's, were then 0.77 eV off, or 0.43 without Cr on BN, which was 2.2 eV too low. Three more were stopped unfinished.", "properties": {"electron barrier": {"bar": "missed, with an error in a change of substrate of 0.63 eV, against a bar of 0.40 and 1.31 for predicting no change", "least_change_taken_as_resolved": "0.65 eV"}, "hole barrier": {"bar": "missed, with an error in a change of substrate of 0.80 eV, against a bar of 0.40 and 1.71 for predicting no change", "least_change_taken_as_resolved": "0.8 eV"}}, "failed": {"a barrier's change between two metals on one substrate": "an error of 0.44 eV, against a bar of 0.40 and 0.38 for predicting no change", "work of separation": "an error in a change of 1.04 J/m², against a bar of 0.45 and 0.54 for predicting no change"}}, "known_limit": "Against measurements of liquid metals on crystals with a gap, this method's works of separation did worse than predicting no change. They are those of ideal, clean faces, and can be many times the measured ones, above all on diamond, SiC and nitrides. Our DFT code often warns that a k-mesh, which is shifted off Γ, lacks the crystal's symmetry. For 107 bulk crystals with that warning, the HSE06 gaps were within 0.1 eV of VASP's. Its effect on the slabs is untested.", "warnings": ["Nothing tests how far the two crystals would react in time, or whether this interface could be grown. Other faces, endings or oxygen contents can give very different values."], "caution": "Some of these results are doubtful; see the notes after them.", "substrate": {"formula": "LiF", "space_group": "Fm-3m", "lattice_lengths_A": [3.966, 3.966, 3.966], "face": "(100)", "cells_in_the_ending": 1, "outer_planes_before_relaxing": "LiF, LiF at 2.0 Å", "on_the_relaxed_bare_face": "each element's outermost atom lies at a depth of 0.0 Å for F and 0.1 Å for Li", "hse06_gap_eV": 11.85, "r2scan_rvv10_gap_without_spin_orbit_coupling_eV": 10.43, "spin_orbit_coupling_included": false, "bare_ionisation_energy_eV": 9.27, "bare_electron_affinity_eV": -2.57}, "film": {"formula": "NbAs", "space_group": "I4_1md", "lattice_lengths_A": [3.454, 3.454, 11.718], "face": "(001)", "cells_in_the_ending": 1, "outer_planes_before_relaxing": "Nb, As at 1.0 Å, Nb at 2.9 Å", "on_the_relaxed_bare_face": "each element's outermost atom lies at a depth of 0.0 Å for As and 0.9 Å for Nb", "note": "The lattice lengths are the unstrained crystal's, and the bare levels the strained film's.", "bare_work_function_eV": 4.5}, "fit": "5 cells of NbAs(001) on 8 of LiF(100), with [120] along [001], in 62.9 Å² and 184 atoms; the film is strained by +2.7% and +2.7% in the plane and −2.3% along its normal", "values": {"electron_barrier_eV": 7.0, "hole_barrier_eV": 4.85, "work_of_separation_J_per_m2": 0.28, "shortest_distance_across_A": 3.11, "interface_dipole_eV": 0.08}, "standard_errors": {}, "definitions": {"electron_barrier_eV": "The substrate's conduction edge less the Fermi level.", "hole_barrier_eV": "The Fermi level less the substrate's valence edge.", "work_of_separation_J_per_m2": "The energy to part the interface into two relaxed slabs, with the film still strained.", "shortest_distance_across_A": "The shortest distance between an atom of the substrate and one of the film.", "interface_dipole_eV": "How far joining raises the film's levels against the substrate's, from where a common vacuum level puts them."}, "search": ["the learned potential PET-MAD, with D3's dispersion, relaxed 32 placings, and has a work of separation of 1.05 J/m² for the first joined cell, against its own bare slabs", "LiF ends, before relaxing and in one cell of its face, in LiF, LiF at 2.0 Å", "NbAs ends, before relaxing and in one cell of its face, in Nb, As at 1.0 Å, Nb at 2.9 Å"], "other_endings": [], "bonding": "shortest distance across 3.11 Å (As–Li, the film's atom first); contacts within 1.17 times their covalent radii and 0.7 Å of both atoms' shortest: none", "structure": {"cell_A": [[5.609, 5.609, 0.0], [-5.609, 5.609, 0.0], [0.0, 0.0, 43.2]], "symbols": "Li F Li F Li F Li F Li F Li F Li F Li F Li F Li F Li F Li F Li F Li F Li F Li F Li F Li F Li F Li F Li F Li F Li F Li F Li F Li F Li F Li F Li F Li F Li F Li F Li F Li F Li F Li F Li F Li F Li F Li F Li F Li F Li F Li F Li F Li F Li F Li F Li F Li F Li F Li F Li F Li F Li F Li F Li F Li F Li F Li F Li F Li F Li F Li F Li F Li F Li F Li F Li F Li F Li F Li F As Nb As Nb As Nb As Nb As Nb As Nb As Nb As Nb As Nb As Nb As Nb As Nb As Nb As Nb As Nb As Nb As Nb As Nb As Nb As Nb", "substrate_atoms": 144, "positions_from_the_learned_potential_A": [[2.81, 8.41, 7.59], [-1.4, 4.21, 7.51], [-1.4, 4.21, 9.52], [-2.8, 2.8, 9.53], [2.8, 8.41, 11.52], [-1.4, 4.21, 11.52], [-1.4, 4.21, 13.51], [2.8, 8.41, 13.51], [2.8, 8.41, 15.49], [-1.4, 4.21, 15.49], [-1.4, 4.21, 17.47], [2.8, 8.41, 17.47], [2.8, 8.41, 19.46], [-1.4, 4.21, 19.46], [-1.41, 4.21, 21.46], [-2.81, 2.81, 21.45], [-2.81, 2.81, 23.4], [-1.4, 4.21, 23.46], [-2.8, 5.61, 7.59], [-1.4, 7.01, 7.51], [-1.4, 7.01, 9.52], [-2.8, 5.61, 9.53], [-2.8, 5.61, 11.52], [-1.4, 7.01, 11.52], [-1.4, 7.01, 13.51], [-2.8, 5.61, 13.51], [-2.8, 5.61, 15.49], [-1.4, 7.01, 15.49], [-1.4, 7.01, 17.47], [-2.8, 5.61, 17.47], [-2.81, 5.61, 19.46], [-1.4, 7.01, 19.46], [-1.41, 7.01, 21.46], [-2.81, 5.61, 21.45], [-2.81, 5.61, 23.4], [-1.41, 7.01, 23.46], [0.0, 11.22, 7.59], [-4.2, 7.01, 7.51], [-4.2, 7.01, 9.52], [-5.61, 5.61, 9.53], [0.0, 0.0, 11.52], [-4.21, 7.01, 11.52], [-4.21, 7.01, 13.51], [0.0, 0.0, 13.51], [0.0, 0.0, 15.49], [-4.21, 7.01, 15.49], [-4.21, 7.01, 17.47], [0.0, 0.0, 17.47], [5.61, 5.61, 19.46], [1.4, 1.4, 19.46], [1.4, 1.4, 21.46], [-0.0, 0.0, 21.45], [5.61, 5.61, 23.4], [1.4, 1.4, 23.46], [0.0, 2.8, 7.59], [1.41, 4.21, 7.51], [1.41, 4.21, 9.52], [0.0, 2.8, 9.53], [0.0, 2.8, 11.52], [1.4, 4.21, 11.52], [1.4, 4.21, 13.51], [0.0, 2.8, 13.51], [0.0, 2.8, 15.49], [1.4, 4.21, 15.49], [1.4, 4.21, 17.47], [0.0, 2.8, 17.47], [-0.0, 2.8, 19.46], [1.4, 4.21, 19.46], [1.4, 4.21, 21.46], [-0.0, 2.81, 21.45], [-0.0, 2.8, 23.4], [1.4, 4.21, 23.46], [0.0, 5.61, 7.59], [1.41, 7.01, 7.51], [1.41, 7.01, 9.52], [0.0, 5.61, 9.53], [-0.0, 5.61, 11.52], [1.4, 7.01, 11.52], [1.4, 7.01, 13.51], [-0.0, 5.61, 13.51], [-0.0, 5.61, 15.49], [1.4, 7.01, 15.49], [1.4, 7.01, 17.47], [-0.0, 5.61, 17.47], [-0.0, 5.61, 19.46], [1.4, 7.01, 19.46], [1.4, 7.01, 21.46], [-0.0, 5.61, 21.45], [-0.0, 5.61, 23.4], [1.4, 7.01, 23.46], [0.0, 8.41, 7.59], [-4.2, 4.21, 7.51], [-4.2, 4.21, 9.52], [0.0, 8.41, 9.53], [0.0, 8.41, 11.52], [-4.21, 4.21, 11.52], [-4.21, 4.21, 13.51], [0.0, 8.41, 13.51], [0.0, 8.41, 15.49], [-4.21, 4.21, 15.49], [-4.21, 4.21, 17.47], [0.0, 8.41, 17.47], [-0.0, 8.41, 19.46], [-4.21, 4.21, 19.46], [1.4, 9.82, 21.46], [-0.0, 8.42, 21.45], [-0.0, 8.41, 23.4], [-4.21, 4.21, 23.46], [-2.8, 8.41, 7.59], [-1.4, 9.82, 7.51], [-1.4, 9.82, 9.52], [-2.8, 8.41, 9.53], [-2.8, 8.41, 11.52], [-1.4, 9.82, 11.52], [-1.4, 9.82, 13.51], [-2.8, 8.41, 13.51], [-2.8, 8.41, 15.49], [-1.4, 9.82, 15.49], [-1.4, 9.82, 17.47], [-2.8, 8.41, 17.47], [2.8, 2.8, 19.46], [4.21, 4.21, 19.46], [4.2, 4.21, 21.46], [2.8, 2.81, 21.45], [2.8, 2.81, 23.4], [4.2, 4.21, 23.46], [2.81, 5.61, 7.59], [-1.4, 1.4, 7.51], [-1.4, 1.4, 9.52], [2.81, 5.61, 9.53], [2.8, 5.61, 11.52], [4.21, 7.01, 11.52], [4.21, 7.01, 13.51], [2.8, 5.61, 13.51], [2.8, 5.61, 15.49], [-1.4, 1.4, 15.49], [4.21, 7.01, 17.47], [2.8, 5.61, 17.47], [2.8, 5.61, 19.46], [-1.4, 1.4, 19.46], [4.2, 7.01, 21.46], [2.8, 5.61, 21.45], [2.8, 5.61, 23.41], [4.2, 7.01, 23.46], [-0.82, 6.91, 35.69], [-1.94, 9.15, 34.79], [-0.26, 8.59, 32.82], [-2.5, 7.47, 31.88], [-1.94, 9.16, 29.97], [-0.82, 6.91, 29.1], [-1.94, 3.55, 26.33], [-0.81, 1.31, 27.26], [2.54, 5.79, 35.69], [1.42, 8.03, 34.79], [3.1, 7.47, 32.82], [0.86, 6.35, 31.88], [1.42, 8.03, 29.97], [2.54, 5.79, 29.1], [-0.82, 6.92, 26.33], [-1.93, 9.16, 27.26], [-1.95, 3.54, 35.69], [-3.07, 5.79, 34.79], [-1.38, 5.23, 32.82], [-3.63, 4.11, 31.88], [-3.07, 5.79, 29.97], [-1.95, 3.55, 29.1], [0.31, 10.28, 26.33], [1.43, 8.04, 27.26], [1.42, 2.42, 35.69], [0.3, 4.67, 34.79], [1.98, 4.11, 32.82], [-0.26, 2.99, 31.88], [0.3, 4.67, 29.97], [1.42, 2.42, 29.1], [1.43, 2.43, 26.34], [-3.06, 5.8, 27.26], [0.3, 10.27, 35.69], [-0.82, 1.3, 34.79], [-4.75, 6.35, 32.82], [4.23, 5.23, 31.88], [-0.82, 1.3, 29.97], [0.3, 10.28, 29.1], [2.55, 5.8, 26.34], [0.31, 4.67, 27.26]], "relaxed_positions_A": [[2.81, 8.41, 7.59], [-1.4, 4.21, 7.51], [-1.4, 4.21, 9.52], [-2.8, 2.8, 9.53], [2.8, 8.41, 11.52], [-1.4, 4.21, 11.52], [-1.4, 4.21, 13.51], [2.8, 8.41, 13.51], [2.8, 8.41, 15.49], [-1.4, 4.21, 15.49], [-1.4, 4.21, 17.47], [2.8, 8.41, 17.47], [2.81, 8.41, 19.46], [-1.4, 4.21, 19.46], [-1.4, 4.21, 21.44], [-2.8, 2.8, 21.44], [-2.8, 2.81, 23.4], [-1.4, 4.22, 23.42], [-2.8, 5.61, 7.59], [-1.4, 7.01, 7.51], [-1.4, 7.01, 9.52], [-2.8, 5.61, 9.53], [-2.8, 5.61, 11.52], [-1.4, 7.01, 11.52], [-1.4, 7.01, 13.51], [-2.8, 5.61, 13.51], [-2.8, 5.61, 15.49], [-1.4, 7.01, 15.49], [-1.4, 7.01, 17.47], [-2.8, 5.61, 17.47], [-2.81, 5.61, 19.45], [-1.4, 7.01, 19.46], [-1.4, 7.01, 21.44], [-2.81, 5.61, 21.42], [-2.8, 5.61, 23.36], [-1.41, 7.01, 23.41], [0.0, 11.22, 7.59], [-4.2, 7.01, 7.51], [-4.2, 7.01, 9.52], [-5.61, 5.61, 9.53], [0.0, 0.0, 11.52], [-4.21, 7.01, 11.52], [-4.21, 7.01, 13.51], [0.0, 0.0, 13.51], [0.0, 0.0, 15.49], [-4.21, 7.01, 15.49], [-4.21, 7.01, 17.47], [0.0, 0.0, 17.47], [5.61, 5.61, 19.46], [1.4, 1.4, 19.46], [1.4, 1.4, 21.45], [-0.01, -0.0, 21.45], [5.61, 5.6, 23.41], [1.4, 1.39, 23.43], [0.0, 2.8, 7.59], [1.41, 4.21, 7.51], [1.41, 4.21, 9.52], [0.0, 2.8, 9.53], [0.0, 2.8, 11.52], [1.4, 4.21, 11.52], [1.4, 4.21, 13.51], [0.0, 2.8, 13.51], [0.0, 2.8, 15.49], [1.4, 4.21, 15.49], [1.4, 4.21, 17.47], [0.0, 2.8, 17.47], [-0.0, 2.8, 19.46], [1.4, 4.21, 19.46], [1.4, 4.21, 21.46], [-0.0, 2.8, 21.44], [0.0, 2.81, 23.4], [1.39, 4.21, 23.45], [0.0, 5.61, 7.59], [1.41, 7.01, 7.51], [1.41, 7.01, 9.52], [0.0, 5.61, 9.53], [0.0, 5.61, 11.52], [1.4, 7.01, 11.52], [1.4, 7.01, 13.51], [0.0, 5.61, 13.51], [0.0, 5.61, 15.49], [1.4, 7.01, 15.49], [1.4, 7.01, 17.47], [0.0, 5.61, 17.47], [0.0, 5.61, 19.46], [1.4, 7.01, 19.46], [1.4, 7.01, 21.46], [0.01, 5.61, 21.44], [-0.0, 5.62, 23.39], [1.4, 7.02, 23.46], [0.0, 8.41, 7.59], [-4.2, 4.21, 7.51], [-4.2, 4.21, 9.52], [0.0, 8.41, 9.53], [0.0, 8.41, 11.52], [-4.21, 4.21, 11.52], [-4.21, 4.21, 13.51], [0.0, 8.41, 13.51], [0.0, 8.41, 15.49], [-4.21, 4.21, 15.49], [-4.21, 4.21, 17.47], [0.0, 8.41, 17.47], [-0.0, 8.41, 19.46], [-4.21, 4.21, 19.46], [1.4, 9.81, 21.45], [-0.0, 8.42, 21.44], [-0.0, 8.42, 23.4], [-4.2, 4.2, 23.43], [-2.8, 8.41, 7.59], [-1.4, 9.82, 7.51], [-1.4, 9.82, 9.52], [-2.8, 8.41, 9.53], [-2.8, 8.41, 11.52], [-1.4, 9.82, 11.52], [-1.4, 9.82, 13.51], [-2.8, 8.41, 13.51], [-2.8, 8.41, 15.49], [-1.4, 9.82, 15.49], [-1.4, 9.82, 17.47], [-2.8, 8.41, 17.47], [2.8, 2.81, 19.46], [4.21, 4.21, 19.46], [4.2, 4.21, 21.46], [2.8, 2.81, 21.44], [2.8, 2.8, 23.39], [4.2, 4.2, 23.47], [2.81, 5.61, 7.59], [-1.4, 1.4, 7.51], [-1.4, 1.4, 9.52], [2.81, 5.61, 9.53], [2.8, 5.61, 11.52], [4.21, 7.01, 11.52], [4.21, 7.01, 13.51], [2.8, 5.61, 13.51], [2.8, 5.61, 15.49], [-1.4, 1.4, 15.49], [4.21, 7.01, 17.47], [2.8, 5.61, 17.47], [2.8, 5.61, 19.46], [-1.4, 1.4, 19.46], [4.21, 7.01, 21.46], [2.81, 5.61, 21.46], [2.8, 5.61, 23.43], [4.22, 7.01, 23.48], [-0.89, 6.81, 35.86], [-2.01, 9.06, 34.96], [-0.33, 8.5, 32.98], [-2.57, 7.38, 32.04], [-2.0, 9.07, 30.13], [-0.9, 6.8, 29.25], [-1.9, 3.59, 26.52], [-0.74, 1.38, 27.43], [2.48, 5.69, 35.86], [1.36, 7.94, 34.96], [3.04, 7.38, 32.98], [0.8, 6.26, 32.04], [1.36, 7.95, 30.13], [2.46, 5.68, 29.25], [-0.77, 6.94, 26.52], [-1.85, 9.23, 27.43], [-2.01, 3.45, 35.86], [-3.13, 5.69, 34.96], [-1.45, 5.13, 32.98], [-3.69, 4.01, 32.04], [-3.13, 5.71, 30.13], [-2.03, 3.43, 29.25], [0.35, 10.33, 26.52], [1.5, 8.11, 27.43], [1.36, 2.33, 35.86], [0.24, 4.57, 34.96], [1.92, 4.01, 32.98], [-0.33, 2.89, 32.04], [0.24, 4.59, 30.13], [1.34, 2.31, 29.25], [1.48, 2.47, 26.52], [-2.98, 5.87, 27.44], [0.23, 10.18, 35.86], [-0.89, 1.2, 34.96], [-4.81, 6.26, 32.98], [4.16, 5.13, 32.04], [-0.88, 1.22, 30.13], [0.22, 10.16, 29.25], [2.59, 5.83, 26.52], [0.38, 4.74, 27.43]], "largest_force_eV_per_A": 0.037}, "notes_on_the_results": {"warnings": ["The joined cell has rearranged, moving an atom of Nb in NbAs by 2.0 Å, and another search could end elsewhere.", "Alone, the slab of NbAs has rearranged, moving an atom of Nb by 2.1 Å, much as in the joined cell. Its bare levels are that slab's, and the work is measured against it.", "The new slab is one more start, and not a search of the face's reconstructions, and the second joined cell is one more placing. A lower joined cell would have a higher work, and could have another line-up and dipole. The comparison with measurements had each search's own bare slabs and joined cell, so it doesn't test a work that is found this way."]}, "run_times": ["structure search with the learned potential PET-MAD and D3 (184 atoms): 261 s on 16 vCPUs (AMD EPYC).", "r²SCAN+rVV10 potentials and edges of a bulk crystal in our DFT code (2 atoms): 4 s on 16 vCPUs (AMD EPYC).", "HSE06 band edges of a bulk crystal in our DFT code (2 atoms): 4 s on 16 vCPUs (AMD EPYC).", "r²SCAN+rVV10 relaxation of a slab in our DFT code (184 atoms): 1,031 s on 16 vCPUs (AMD EPYC).", "r²SCAN+rVV10 single point of a slab in our DFT code, 3 runs (40 to 184 atoms): 35 to 177 s each on 16 vCPUs (AMD EPYC, Intel Xeon).", "r²SCAN+rVV10 relaxation of a slab in our DFT code, 2 runs (40 to 144 atoms): 52 to 61 s each on 16 vCPUs (AMD EPYC).", "r²SCAN+rVV10 single point of a slab in our DFT code, 3 runs (144 to 184 atoms): 68 to 305 s each on 16 vCPUs (AMD EPYC).", "r²SCAN+rVV10 single point of a slab in our DFT code, 2 runs (40 atoms): 46 to 57 s each on 8 vCPUs (AMD EPYC).", "potentials and band edges of a bulk crystal in our DFT code, in r²SCAN+rVV10 (2 atoms): 3 s on 16 vCPUs (AMD EPYC).", "r²SCAN+rVV10 relaxation of a slab in our DFT code (40 atoms): 58 s on 8 vCPUs (AMD EPYC).", "search of a film's placings with the learned potential PET-MAD and D3 (184 atoms): 70 s on 16 vCPUs (AMD EPYC).", "r²SCAN+rVV10 relaxation of a slab in our DFT code (184 atoms): 209 s on 16 vCPUs (AMD EPYC).", "HSE06 band edges of LiF, at listed points and over the zone, in our DFT code (2 atoms): 8 s on 16 vCPUs (AMD EPYC)."]}